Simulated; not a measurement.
{"formula": "BaCuO2Br", "space_group": "Cmcm", "property": "Bader charges", "method": {"name": "r²SCAN, with Bader's analysis of the density", "program": "our DFT code", "known_error": "In our tests on over 100 crystals, our DFT code's and VASP's mean charges of an element differed by 0.01 e in the median, and by about 0.3 e at most, in perchlorates, where our DFT code's match a calculation with all the electrons."}, "notes": ["A Bader charge is not an oxidation state: in a salt it's usually smaller, and in an alloy it also counts how the atoms share the space.", "Our own script averages the atoms' charges, and gives any maximum of the density on a bond between two like atoms of a non-metal or metalloid to those atoms.", "The remaining notes are on the crystal's structure and ground state.", "In our tests on oxides and fluorides of Cu or Ag that is beyond divalent, the gap in r²SCAN was typically 45 to 65% narrower than HSE06's, which may itself be too wide."], "values": {"mean_charges_e": {"Ba": 1.62, "Cu": 1.27, "O": -1.05, "Br": -0.79}, "mean_basin_volumes_Å3": {"Ba": 25.7, "Cu": 11.9, "O": 15.3, "Br": 41.0}}, "structure": {"cell": {"a": 5.785, "b": 14.116, "c": 5.366}, "sites": [["Ba", "4c", 0, 0.1216, 0.25], ["Cu", "4c", 0, 0.4953, 0.25], ["O", "8e", 0.2874, 0, 0], ["Br", "4c", 0, 0.7415, 0.25]], "relaxed_in": "r²SCAN", "starting_structure": "a guess, made by putting other elements into another crystal's structure, and relaxing or resizing it with learned potentials"}, "ground_state": {"method": "r²SCAN", "program": "our DFT code", "energy_above_hull_meV_per_atom": 0, "magnetic_order": "none"}, "run_times": {"this_property": ["Our DFT code, r²SCAN single point with Bader charges (10 atoms, 200 k-points): 30 s on 4 vCPUs (Intel Xeon)."]}}